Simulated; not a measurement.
{"property": "ideal shear strength", "host": "HfC", "host_structure": "rock-salt", "load": "shear on (1 1 1) along [1 1 -2]", "series": ["Ideal strengths of rock-salt HfC", "The ideal strength of rock-salt crystals in shear on (1 1 1) along [1 1 -2]"], "definition": "The crystal's (1 1 1) planes, whose normal is z, are sheared evenly towards [1 1 -2], which is x, with its atoms and the other five stresses relaxed. The ideal strength is the first peak of the true stress against the engineering strain, along a path that keeps the cell's periodicity and the symmetry that the load leaves. It is an upper bound for a crystal with no defects, and real ones usually fail far below it.", "method": "r²SCAN, PBEsol and RPBE each relaxed the crystal and followed its own path, in VASP 6.6.1 (a patched build), in a cell of 2 atoms with 5,832 k-points and Methfessel–Paxton smearing of 0.2 eV. All values are from plane waves to 600 eV and the PAW datasets Hf_sv_GW and C_GW_new. Stresses were corrected for the basis's Pulay stress. An optimiser of ours relaxed whatever the load's symmetry leaves free, until what was left should change the stress by about 1% or 0.02 GPa, though a point, even the peak, can be some 6% high where the crystal is about to give way. The highest point was then nudged, within that symmetry, and relaxed again more tightly. A fall of under 2% or 0.12 GPa isn't counted as a peak. The peak is the highest calculated point, so its strain can be off by half a step, and its stress can be about 2% low. The runs had no spin, and at the highest stress a start from parallel moments found no lower state. r²SCAN's path was tested near its highest stress, and further back if it was unstable there. The test took the phonons by finite displacements (Phonopy), at the 16 wavevectors of a supercell of 32 atoms with 168 k-points, and long waves in every direction from the elastic constants under that stress. It misses instabilities at other wavevectors, and any that has healed by that strain. Wavevectors are in the conventional cell's reciprocal vectors. A long wave's stiffness isn't given where a phonon at Γ is imaginary. There is no spin–orbit coupling, zero-point motion or temperature.", "known_errors": "On the cases calculated so far, the main method missed its check against published measurements, most of them taken from abstracts or at second hand: a crystal's lowest limit in shear differed from the stress at an indenter's first pop-in by 38% (1.9 GPa) at the median of 22 crystals, and was the higher in 12, and the order was right in 83% of the pairs whose measurements differ by over 30%. In a sample of cases, a finer k-mesh with less smearing moved most peaks by under 1%, but several metals' by up to 7%. Where a curve pauses, the mesh can also decide whether that pause counts as the first peak, and so change the value severalfold. Single points in a second code, our DFT code, on the same structures gave most peak stresses within 2%, and all over 1 GPa within 6%. A metal's first slope is less certain than its peak. ", "peak_stress_GPa": {"r2SCAN": 56.6, "PBEsol": 56.4, "RPBE": 49.5}, "agreement": "The methods span 7.1 GPa, or 13% of their mean size.", "strain_at_the_peak_percent": {"r2SCAN": 42.0, "PBEsol": 42.0, "RPBE": 42.0}, "how_the_path_ends": {"r2SCAN, PBEsol and RPBE": "The stress passes through a smooth peak."}, "earlier_instability": "In r²SCAN the path becomes unstable at about 17.5% strain and 34.7 GPa, which is 61% of its highest stress, by a soft phonon at q = (1, 0, 0). Beyond that the crystal would leave this path. It may fail there, or turn into a less symmetric form that carries more, which wasn't followed.", "peak_stress_over_modulus_under_this_load_r2SCAN": 0.279, "unstrained_crystal": {"space_group": "Fm-3m (225)", "conventional_cell_to_which_the_indices_refer": {"r2SCAN": {"a_ang": 4.641}, "PBEsol": {"a_ang": 4.613}, "RPBE": {"a_ang": 4.681}}, "modulus_under_this_load_from_the_elastic_constants_r2SCAN_GPa": 203, "the_same_from_a_parabola_through_the_path's_first_three_points_r2SCAN_GPa": 203, "structure_r2SCAN": {"cell_ang": [[-0.947, 1.641, 2.679], [-0.947, -1.641, 2.679], [1.895, 0.0, 2.679]], "atoms_ang": ["Hf 0.000 0.000 0.000", "C 0.000 0.000 4.019"]}}, "path_r2SCAN": {"columns": ["strain_percent", "stress_GPa", "energy_meV_per_atom", "volume_change_percent", "strain_along_z_percent", "the_Hf–C_bond_that_stretches_most_ang"], "rows": ["0.0 | 0.0 | 0.0 | 0.0 | 0.0 | 2.32", "1.4 | 2.87 | 1.6 | 0.0 | 0.0 | 2.328", "3.5 | 7.24 | 9.8 | 0.1 | 0.1 | 2.34", "7.0 | 14.5 | 39.5 | 0.4 | 0.4 | 2.362", "10.5 | 21.6 | 88.8 | 1.0 | 0.9 | 2.386", "14.0 | 28.4 | 156.8 | 1.8 | 1.5 | 2.413", "17.5 | 34.6 | 242.2 | 2.7 | 2.3 | 2.442", "21.0 | 40.2 | 343.1 | 3.9 | 3.3 | 2.472", "24.5 | 45.1 | 457.9 | 5.3 | 4.4 | 2.505", "28.0 | 49.1 | 584.0 | 6.8 | 5.6 | 2.539", "31.5 | 52.4 | 719.9 | 8.5 | 7.0 | 2.575", "35.0 | 54.7 | 863.0 | 10.3 | 8.5 | 2.613", "38.5 | 56.1 | 1011.1 | 12.3 | 10.2 | 2.652", "42.0 | 56.6 | 1162.8 | 14.3 | 12.2 | 2.692", "45.5 | 56.0 | 1313.4 | 16.4 | 14.4 | 2.734", "49.0 | 54.8 | 1464.8 | 18.5 | 16.8 | 2.776"]}, "tests_of_stability_r2SCAN": {"columns": ["strain_percent", "lowest_phonon", "stiffness_of_the_softest_long_wave_GPa"], "rows": ["14.0 | 2.27 THz at q = (1, 0, 0) | 119.6", "17.5 | 0.35 THz at q = (1, 0, 0) | 95.7", "21.0 | 3.10i THz at q = (1, 0, 0) | –", "35.0 | 10.99i THz at Γ | –"]}, "path_PBEsol_strain_percent_and_stress_GPa": "0.0 0.0; 1.4 2.85; 3.5 7.2; 7.0 14.5; 10.5 21.6; 14.0 28.4; 17.5 34.7; 21.0 40.4; 24.5 45.1; 28.0 49.3; 31.5 52.4; 35.0 54.8; 38.5 55.8; 42.0 56.4; 45.5 55.8; 49.0 53.7", "path_RPBE_strain_percent_and_stress_GPa": "0.0 0.0; 1.4 2.58; 3.5 6.51; 7.0 13.1; 10.5 19.5; 14.0 25.5; 17.5 31.1; 21.0 36.0; 24.5 40.3; 28.0 43.8; 31.5 46.5; 35.0 48.2; 38.5 49.3; 42.0 49.5; 45.5 48.8; 49.0 47.4", "at_the_highest_stress_r2SCAN": {"space_group": "C2/m (12)", "stresses_xx_yy_zz_yz_xz_xy_GPa_tension_positive": [-0.06, 0.0, -0.03, 0.0, 56.6, 0.0], "bonds_in_the_cell_with_their_lengths_unstrained_and_here_ang": ["4 Hf–C: 2.32 to 2.69", "2 Hf–C: 2.32 to 2.05"], "structure": {"cell_ang": [[0.145, 1.614, 3.007], [0.145, -1.614, 3.007], [3.086, 0.0, 3.007]], "atoms_ang": ["Hf 0.000 0.000 0.000", "C 1.688 0.000 4.510"]}}, "run_times": ["r²SCAN relaxation of the crystal, in VASP (2 atoms): 259 s on 16 vCPUs (AMD EPYC).", "r²SCAN relaxations along the path, in VASP, 2 runs (2 atoms): 946 to 1,256 s each on 16 vCPUs (AMD EPYC).", "r²SCAN single point at the peak, and a trial of moments, in VASP (2 atoms): 531 s on 16 vCPUs (Intel Xeon).", "r²SCAN phonons and stiffness of the unstrained crystal, in VASP (32 atoms): 1,386 s on 32 vCPUs (AMD EPYC).", "r²SCAN phonons and stiffness of the strained crystal, in VASP, 4 runs (32 atoms): 3,104 to 4,308 s each on 32 vCPUs (AMD EPYC, Intel Xeon).", "PBEsol relaxation of the crystal, in VASP (2 atoms): 28 s on 16 vCPUs (Intel Xeon).", "PBEsol relaxations along the path, in VASP (2 atoms): 925 s on 16 vCPUs (Intel Xeon).", "RPBE relaxation of the crystal, in VASP (2 atoms): 29 s on 16 vCPUs (AMD EPYC).", "RPBE relaxations along the path, in VASP (2 atoms): 857 s on 16 vCPUs (Intel Xeon)."]}